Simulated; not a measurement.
{"formula": "Sc6Ga2CO", "space_group": "Fm-3m", "property": "Bader charges", "method": {"name": "r²SCAN, with Bader's analysis of the density", "program": "our DFT code", "known_error": "In our tests on over 100 crystals, our DFT code's and VASP's mean charges of an element differed by 0.01 e in the median, and by about 0.3 e at most, in perchlorates, where our DFT code's match a calculation with all the electrons."}, "notes": ["A Bader charge is not an oxidation state: in a salt it's usually smaller, and in an alloy it also counts how the atoms share the space.", "Our own script averages the atoms' charges, and gives any maximum of the density on a bond between two like atoms of a non-metal or metalloid to those atoms.", "Electrons between the atoms, as in an electride, count as an atom's unless the density has a maximum there."], "caution": "The crystal's structure or ground state is in some doubt; see the notes after the results.", "values": {"mean_charges_e": {"Sc": 1.45, "Ga": -2.35, "C": -2.42, "O": -1.59}, "mean_basin_volumes_Å3": {"Sc": 12.0, "Ga": 34.9, "C": 16.5, "O": 12.2}}, "structure": {"cell": {"a": 8.798}, "sites": [["Sc", "24e", 0.2489, 0, 0], ["Ga", "8c", 0.25, 0.25, 0.25], ["C", "4a", 0, 0, 0], ["O", "4b", 0.5, 0.5, 0.5]], "relaxed_in": "r²SCAN", "starting_structure": "a guess, made by putting other elements into another crystal's structure, and relaxing or resizing it with learned potentials"}, "ground_state": {"method": "r²SCAN", "program": "our DFT code", "energy_above_hull_meV_per_atom": 0, "magnetic_order": "none"}, "notes_on_the_results": {"notes": ["The remaining notes are on the crystal's structure and ground state.", "Learned potentials relaxed some other structures of this formula and put them higher, and DFT didn't calculate them, so one may still be lower."]}, "run_times": {"this_property": ["Our DFT code, r²SCAN single point with Bader charges (10 atoms, 8×8×8 k-mesh): 15 s on 4 vCPUs (AMD EPYC)."]}}